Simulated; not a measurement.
{"material": "Pnma IrSi(010) on F-43m SiC(111)B", "family": "metals on semiconductors and insulators", "design": {"substrate": "SiC", "film": "IrSi", "fit": 1}, "method": "One abrupt interface between two stoichiometric slabs in vacuum, at 0 K, with the film strained to the substrate. Indices are on the axes of each space group's standard setting. Each crystal was relaxed beforehand in r²SCAN+rVV10 in VASP. The learned potential PET-MAD ranked its faces and endings, and with D3 chose the arrangement, and but for magnetic metals and some other magnets set the film's thinning and inner displacements and each slab's far face, which DFT holds as they are. r²SCAN+rVV10 in our DFT code (PAW, 480 eV, dipole correction) relaxed up to 6 Å on each side of the interface, and the same atoms of each slab alone, for up to three pairs of endings. The values are those of the pair with the highest work of separation less the cost of its two cuts, which is the potential's less what the bare slabs gain in DFT. Band edges are those of the unstrained bulk crystals in HSE06, plus any spin–orbit shift from r²SCAN in VASP, lined up by the atoms' potentials in each slab's middle, and followed to the interface along any field there.", "check_against_measurements": {"summary": "The barriers were compared with published measurements on 249 pairs, whatever face was measured and with a pair's two barriers related by its measured gap, and were 0.45 eV off for electrons and 0.53 for holes (root mean square), with the largest misses on wide gaps. Their differences between two substrates under one metal beat predicting none, though for electrons only narrowly without the gaps of over 5 eV, but those between two metals on one substrate didn't: they were 0.44 eV off against 0.38, though 70% of those measured at 0.2 eV or more had the right sign. The works were compared with those of 62 pairs, mostly from liquid drops on ceramics or glass and then raised by 28% (the median by which the solid metals' calculated surface energies exceed their liquids' measured surface tensions), and were 0.76 J/m² too high on average, most of all on nitrides, SiC and diamond, and their differences were worse than predicting none (1.04 against 0.54 J/m²). The dipole is unchecked. Where two metals' barriers were calculated to differ by 0.65 eV or more, the measured difference was typically a third of that, so a ranking of metals is the calculation's, and may not hold in real contacts. The 25 electron barriers that were calculated at 0.6 eV or less, with 1.5 eV or more for holes, were 0.5 eV too low on average. About a fifth of the library was added after this comparison: most of its magnets, ordered alloys and semimetals, every crystal of over 24 atoms, and those with Pr, Nd or a noble gas. Eleven electron barriers with those metals, seven of them Cr's, were then 0.77 eV off, or 0.43 without Cr on BN, which was 2.2 eV too low. Three more were stopped unfinished.", "properties": {"electron barrier": {"bar": "missed, with an error in a change of substrate of 0.63 eV, against a bar of 0.40 and 1.31 for predicting no change", "least_change_taken_as_resolved": "0.65 eV"}, "hole barrier": {"bar": "missed, with an error in a change of substrate of 0.80 eV, against a bar of 0.40 and 1.71 for predicting no change", "least_change_taken_as_resolved": "0.8 eV"}}, "failed": {"a barrier's change between two metals on one substrate": "an error of 0.44 eV, against a bar of 0.40 and 0.38 for predicting no change", "work of separation": "an error in a change of 1.04 J/m², against a bar of 0.45 and 0.54 for predicting no change"}}, "known_limit": "Against measurements of liquid metals on crystals with a gap, this method's works of separation did worse than predicting no change. They are those of ideal, clean faces, and can be many times the measured ones, above all on diamond, SiC and nitrides. Our DFT code often warns that a k-mesh, which is shifted off Γ, lacks the crystal's symmetry. For 107 bulk crystals with that warning, the HSE06 gaps were within 0.1 eV of VASP's. Its effect on the slabs is untested.", "warnings": ["Nothing tests how far the two crystals would react in time, or whether this interface could be grown. Other faces, endings or oxygen contents can give very different values."], "caution": "Some of these results are doubtful; see the notes after them.", "substrate": {"formula": "SiC", "space_group": "F-43m", "lattice_lengths_A": [4.35, 4.35, 4.35], "face": "(111)B", "cells_in_the_ending": 4, "outer_planes_before_relaxing": "C₃, Si₄ at 0.6 Å, C₄ at 2.5 Å", "on_the_relaxed_bare_face": "each element's outermost atom lies at a depth of 0.0 Å for C and 0.5 Å for Si", "hse06_gap_eV": 2.22, "r2scan_rvv10_gap_without_spin_orbit_coupling_eV": 1.68, "spin_orbit_coupling_included": false, "bare_ionisation_energy_eV": 7.66, "bare_electron_affinity_eV": 5.44}, "film": {"formula": "IrSi", "space_group": "Pnma", "lattice_lengths_A": [5.529, 3.248, 6.244], "face": "(010)", "cells_in_the_ending": 1, "outer_planes_before_relaxing": "Ir₂Si₂, Ir₂Si₂ at 1.6 Å", "on_the_relaxed_bare_face": "each element's outermost atom lies at a depth of 0.0 Å for Si and 0.0 Å for Ir", "note": "The lattice lengths are the unstrained crystal's, and the bare levels the strained film's.", "bare_work_function_eV": 4.94}, "fit": "2 cells of IrSi(010) on 8 of SiC(111)B, with [001] along [10-1], in 65.6 Å² and 208 atoms; the film is strained by −1.5% and −3.6% in the plane and +5.5% along its normal", "values": {"electron_barrier_eV": 0.62, "hole_barrier_eV": 1.6, "work_of_separation_J_per_m2": 4.51, "shortest_distance_across_A": 1.87, "interface_dipole_eV": -1.12}, "standard_errors": {"electron_barrier_eV": 0.1, "hole_barrier_eV": 0.1, "interface_dipole_eV": 0.1}, "definitions": {"electron_barrier_eV": "The substrate's conduction edge less the Fermi level.", "hole_barrier_eV": "The Fermi level less the substrate's valence edge.", "work_of_separation_J_per_m2": "The energy to part the interface into two relaxed slabs, with the film still strained.", "shortest_distance_across_A": "The shortest distance between an atom of the substrate and one of the film.", "interface_dipole_eV": "How far joining raises the film's levels against the substrate's, from where a common vacuum level puts them.", "standard_errors": "Rough allowances for tied endings, a field in a slab, charge in r²SCAN's bands or a semimetal's gap on the k-mesh. They aren't statistical, and leave out the method's own error."}, "search": ["the learned potential PET-MAD, with D3's dispersion, relaxed 32 placings of 2 pairs of endings, and has a work of separation of 4.29 J/m² for this one", "SiC(111)B is made neutral by a partly filled outer plane, and ends, before relaxing and in 4 cells of its face, in C₃, Si₄ at 0.6 Å, C₄ at 2.5 Å", "IrSi ends, before relaxing and in one cell of its face, in Ir₂Si₂, Ir₂Si₂ at 1.6 Å"], "other_endings": ["in the same DFT with SiC ending in Si, C₄ at 1.9 Å, Si₄ at 2.5 Å, which ranks 1.07 J/m² behind: electron barrier 0.78 eV, hole barrier 1.44 eV, dipole +0.41 eV and work of separation 3.25 J/m², with a bare ionisation energy of 5.97 eV for SiC and Si–C nearest across (its joined cell's furthest atom, of Si, moved 3.66 Å; less sure, for a field in a slab, states deep in a bare slab's gap, a rearranged joined cell and a rearranged bare slab)"], "bonding": "shortest distance across 1.87 Å (Si–C, the film's atom first); contacts within 1.17 times their covalent radii and 0.7 Å of both atoms' shortest: Si–C 4.6 per nm² at 1.87–1.89 Å, Ir–C 4.6 per nm² at 2.12–2.13 Å, Ir–Si 4.6 per nm² at 2.30–2.41 Å", "structure": {"cell_A": [[6.152, 0.0, 0.0], [0.0, 10.656, 0.0], [0.0, 0.0, 50.4]], "symbols": "C Si Si Si Si C C C C Si Si Si Si C C C C Si Si Si Si C C C C Si Si Si Si C C C C Si Si Si Si C C C C Si Si Si Si C C C C Si Si Si Si C C C C Si Si Si Si C C C C Si Si Si Si C C C C Si Si Si Si C C C C Si Si Si Si C C C C Si Si Si Si C C C C Si Si Si Si C C C C Si Si Si Si C C C C Si Si Si Si C C C C Si Si Si Si C C C C Si Si Si Si C C C C Si Si Si Si C C C Ir Ir Si Si Ir Ir Si Si Ir Ir Si Si Ir Ir Si Si Ir Ir Si Si Ir Ir Si Si Ir Ir Si Si Ir Ir Si Si Ir Ir Si Si Ir Ir Si Si Ir Ir Si Si Ir Ir Si Si Ir Ir Si Si Ir Ir Si Si Ir Ir Si Si Ir Ir Si Si", "substrate_atoms": 144, "positions_from_the_learned_potential_A": [[3.08, 1.78, 7.66], [0.0, 3.55, 8.3], [1.6, 0.92, 8.55], [3.08, 3.48, 8.55], [4.56, 0.92, 8.55], [3.08, 1.78, 9.37], [1.52, 4.43, 9.01], [0.0, 1.79, 9.01], [4.63, 4.43, 9.01], [1.53, 4.44, 10.98], [3.08, 1.77, 11.14], [4.62, 4.44, 10.98], [0.0, 1.78, 10.98], [4.63, 2.67, 11.64], [6.15, 10.66, 11.59], [1.52, 2.67, 11.63], [3.08, 10.64, 11.64], [0.0, -0.0, 13.52], [4.61, 2.66, 13.52], [3.08, -0.0, 13.52], [1.54, 2.66, 13.52], [0.0, 3.55, 14.15], [1.54, 0.89, 14.15], [3.08, 3.55, 14.15], [4.61, 0.89, 14.15], [1.54, 0.89, 16.03], [0.0, 3.55, 16.03], [4.61, 0.89, 16.03], [3.08, 3.55, 16.03], [1.54, 4.44, 16.66], [3.08, 1.78, 16.66], [4.61, 4.44, 16.66], [0.0, 1.78, 16.66], [3.08, 1.78, 18.55], [1.54, 4.44, 18.55], [0.0, 1.78, 18.55], [4.61, 4.44, 18.55], [0.0, -0.0, 19.17], [4.61, 2.66, 19.17], [3.08, -0.0, 19.17], [1.54, 2.66, 19.17], [4.61, 2.66, 21.06], [3.08, 5.33, 21.06], [1.54, 2.66, 21.06], [0.0, 5.33, 21.06], [1.54, 0.89, 21.69], [0.0, 3.55, 21.69], [4.61, 0.89, 21.69], [3.08, 3.55, 21.69], [6.15, 3.55, 23.57], [1.54, 0.89, 23.57], [3.08, 3.55, 23.57], [4.61, 0.89, 23.57], [3.07, 1.77, 24.2], [1.54, 4.44, 24.19], [0.0, 1.78, 24.18], [4.62, 4.44, 24.18], [1.54, 4.45, 26.06], [3.07, 1.75, 26.09], [4.61, 4.45, 26.04], [0.0, 1.77, 26.04], [4.62, 2.68, 26.64], [3.09, 5.33, 26.66], [1.52, 2.67, 26.69], [6.15, 5.29, 26.72], [6.15, 0.06, 28.55], [4.55, 2.68, 28.48], [0.01, 5.31, 28.61], [1.64, 2.64, 28.56], [1.52, 0.91, 29.16], [3.1, 3.58, 29.13], [4.65, 1.0, 29.18], [0.0, 7.11, 7.66], [3.08, 8.88, 8.3], [4.67, 6.25, 8.55], [6.15, 8.81, 8.55], [1.48, 6.25, 8.55], [0.0, 7.1, 9.37], [4.6, 9.76, 9.01], [3.08, 7.12, 9.01], [1.55, 9.76, 9.01], [4.61, 9.76, 10.98], [6.15, 7.1, 11.14], [1.54, 9.76, 10.98], [3.08, 7.11, 10.98], [1.55, 8.0, 11.64], [3.08, 5.33, 11.59], [4.6, 8.0, 11.63], [6.15, 5.31, 11.64], [3.08, 5.33, 13.52], [1.54, 7.99, 13.52], [0.0, 5.33, 13.52], [4.61, 7.99, 13.52], [3.08, 8.88, 14.15], [4.61, 6.22, 14.15], [6.15, 8.88, 14.15], [1.54, 6.22, 14.15], [4.61, 6.22, 16.03], [3.08, 8.88, 16.03], [1.54, 6.22, 16.03], [6.15, 8.88, 16.03], [4.61, 9.77, 16.66], [0.0, 7.1, 16.66], [1.54, 9.77, 16.66], [3.08, 7.1, 16.66], [6.15, 7.1, 18.55], [4.61, 9.77, 18.55], [3.08, 7.1, 18.55], [1.54, 9.77, 18.55], [3.08, 5.33, 19.17], [1.54, 7.99, 19.17], [0.0, 5.33, 19.17], [4.61, 7.99, 19.17], [1.54, 7.99, 21.06], [0.0, 10.66, 21.06], [4.61, 7.99, 21.06], [3.08, 10.66, 21.06], [4.61, 6.22, 21.69], [3.08, 8.88, 21.69], [1.54, 6.22, 21.69], [6.15, 8.88, 21.69], [3.08, 8.88, 23.57], [4.61, 6.22, 23.57], [6.15, 8.88, 23.57], [1.54, 6.22, 23.57], [6.15, 7.1, 24.22], [4.61, 9.77, 24.2], [3.08, 7.11, 24.2], [1.54, 9.77, 24.2], [4.61, 9.77, 26.08], [6.14, 7.11, 26.11], [1.54, 9.77, 26.09], [3.07, 7.11, 26.08], [1.54, 8.0, 26.72], [6.14, 0.01, 26.68], [4.6, 8.01, 26.74], [3.08, 10.63, 26.75], [3.1, 5.34, 28.53], [1.5, 7.96, 28.62], [3.09, 10.65, 28.68], [4.61, 8.01, 28.65], [4.65, 6.19, 29.16], [6.14, 8.95, 29.15], [1.56, 6.16, 29.13], [5.62, 5.68, 42.74], [5.07, 8.34, 42.74], [3.5, 4.8, 42.74], [1.05, 7.47, 42.74], [2.0, 5.76, 41.23], [2.54, 3.1, 41.23], [4.3, 6.75, 41.13], [0.24, 4.08, 41.13], [5.62, 5.8, 39.34], [5.07, 8.47, 39.34], [3.34, 4.83, 39.41], [1.2, 7.49, 39.41], [2.01, 5.8, 37.67], [2.53, 3.13, 37.68], [4.27, 6.76, 37.68], [0.29, 4.1, 37.68], [5.62, 5.79, 35.97], [5.07, 8.47, 35.98], [3.37, 4.83, 35.97], [1.15, 7.5, 36.0], [1.97, 5.83, 34.24], [2.58, 3.16, 34.21], [4.24, 6.78, 34.31], [0.28, 4.1, 34.27], [5.6, 5.78, 32.61], [5.11, 8.42, 32.51], [3.44, 4.87, 32.64], [1.17, 7.57, 32.7], [1.93, 6.04, 31.21], [2.62, 3.26, 31.17], [4.19, 6.69, 30.91], [0.41, 4.1, 30.93], [5.62, 0.35, 42.74], [5.07, 3.02, 42.74], [3.5, 10.13, 42.74], [1.05, 2.14, 42.74], [2.0, 0.44, 41.23], [2.54, 8.43, 41.23], [4.3, 1.42, 41.13], [0.24, 9.41, 41.13], [5.62, 0.47, 39.34], [5.07, 3.14, 39.34], [3.34, 10.16, 39.41], [1.2, 2.17, 39.41], [2.01, 0.47, 37.67], [2.53, 8.45, 37.68], [4.27, 1.43, 37.68], [0.29, 9.42, 37.68], [5.62, 0.47, 35.97], [5.08, 3.13, 35.97], [3.37, 10.19, 35.98], [1.18, 2.18, 35.95], [1.97, 0.47, 34.22], [2.58, 8.48, 34.34], [4.23, 1.43, 34.27], [0.28, 9.43, 34.3], [5.56, 0.42, 32.61], [5.12, 3.1, 32.47], [3.38, 10.04, 32.57], [1.09, 2.17, 32.66], [1.88, 0.53, 31.2], [2.98, 8.75, 30.22], [4.17, 1.34, 30.97], [0.44, 9.32, 30.92]], "relaxed_positions_A": [[3.08, 1.78, 7.66], [0.0, 3.55, 8.3], [1.6, 0.92, 8.55], [3.08, 3.48, 8.55], [4.56, 0.92, 8.55], [3.08, 1.78, 9.37], [1.52, 4.43, 9.01], [0.0, 1.79, 9.01], [4.63, 4.43, 9.01], [1.53, 4.44, 10.98], [3.08, 1.77, 11.14], [4.62, 4.44, 10.98], [0.0, 1.78, 10.98], [4.63, 2.67, 11.64], [6.15, 10.66, 11.59], [1.52, 2.67, 11.63], [3.08, 10.64, 11.64], [0.0, 0.0, 13.52], [4.61, 2.66, 13.52], [3.08, 0.0, 13.52], [1.54, 2.66, 13.52], [0.0, 3.55, 14.15], [1.54, 0.89, 14.15], [3.08, 3.55, 14.15], [4.61, 0.89, 14.15], [1.54, 0.89, 16.03], [0.0, 3.55, 16.03], [4.61, 0.89, 16.03], [3.08, 3.55, 16.03], [1.54, 4.44, 16.66], [3.08, 1.78, 16.66], [4.61, 4.44, 16.66], [0.0, 1.78, 16.66], [3.08, 1.78, 18.55], [1.54, 4.44, 18.55], [0.0, 1.78, 18.55], [4.61, 4.44, 18.55], [0.0, 0.0, 19.17], [4.61, 2.66, 19.17], [3.08, 0.0, 19.17], [1.54, 2.66, 19.17], [4.61, 2.66, 21.06], [3.08, 5.33, 21.06], [1.54, 2.66, 21.06], [0.0, 5.33, 21.06], [1.54, 0.89, 21.69], [0.0, 3.55, 21.69], [4.61, 0.89, 21.69], [3.08, 3.55, 21.69], [6.15, 3.55, 23.57], [1.54, 0.89, 23.57], [3.08, 3.55, 23.57], [4.61, 0.89, 23.57], [3.07, 1.77, 24.2], [1.54, 4.44, 24.19], [0.0, 1.78, 24.18], [4.62, 4.44, 24.17], [1.54, 4.45, 26.07], [3.07, 1.75, 26.1], [4.61, 4.45, 26.05], [0.0, 1.77, 26.06], [4.62, 2.68, 26.65], [3.09, 5.33, 26.67], [1.52, 2.67, 26.7], [6.15, 5.3, 26.71], [6.15, 0.05, 28.58], [4.56, 2.68, 28.5], [0.01, 5.3, 28.61], [1.63, 2.65, 28.59], [1.53, 0.91, 29.17], [3.1, 3.59, 29.16], [4.66, 1.0, 29.21], [0.0, 7.11, 7.66], [3.08, 8.88, 8.3], [4.67, 6.25, 8.55], [6.15, 8.81, 8.55], [1.48, 6.25, 8.55], [0.0, 7.1, 9.37], [4.6, 9.76, 9.01], [3.08, 7.12, 9.01], [1.55, 9.76, 9.01], [4.61, 9.76, 10.98], [6.15, 7.1, 11.14], [1.54, 9.76, 10.98], [3.08, 7.11, 10.98], [1.55, 8.0, 11.64], [3.08, 5.33, 11.59], [4.6, 8.0, 11.63], [6.15, 5.31, 11.64], [3.08, 5.33, 13.52], [1.54, 7.99, 13.52], [0.0, 5.33, 13.52], [4.61, 7.99, 13.52], [3.08, 8.88, 14.15], [4.61, 6.22, 14.15], [6.15, 8.88, 14.15], [1.54, 6.22, 14.15], [4.61, 6.22, 16.03], [3.08, 8.88, 16.03], [1.54, 6.22, 16.03], [6.15, 8.88, 16.03], [4.61, 9.77, 16.66], [0.0, 7.1, 16.66], [1.54, 9.77, 16.66], [3.08, 7.1, 16.66], [6.15, 7.1, 18.55], [4.61, 9.77, 18.55], [3.08, 7.1, 18.55], [1.54, 9.77, 18.55], [3.08, 5.33, 19.17], [1.54, 7.99, 19.17], [0.0, 5.33, 19.17], [4.61, 7.99, 19.17], [1.54, 7.99, 21.06], [0.0, 10.66, 21.06], [4.61, 7.99, 21.06], [3.08, 10.66, 21.06], [4.61, 6.22, 21.69], [3.08, 8.88, 21.69], [1.54, 6.22, 21.69], [6.15, 8.88, 21.69], [3.08, 8.88, 23.57], [4.61, 6.22, 23.57], [6.15, 8.88, 23.57], [1.54, 6.22, 23.57], [6.15, 7.1, 24.21], [4.61, 9.77, 24.2], [3.08, 7.11, 24.19], [1.54, 9.77, 24.2], [4.61, 9.77, 26.09], [6.15, 7.11, 26.12], [1.54, 9.77, 26.11], [3.08, 7.11, 26.09], [1.54, 7.99, 26.73], [6.14, 0.02, 26.69], [4.6, 8.0, 26.74], [3.09, 10.64, 26.75], [3.09, 5.34, 28.56], [1.5, 7.96, 28.64], [3.09, 10.66, 28.7], [4.61, 8.0, 28.66], [4.65, 6.18, 29.18], [6.14, 8.94, 29.17], [1.55, 6.15, 29.14], [5.62, 5.64, 42.77], [5.06, 8.3, 42.77], [3.49, 4.76, 42.77], [1.04, 7.42, 42.77], [2.0, 5.72, 41.26], [2.53, 3.06, 41.26], [4.29, 6.71, 41.16], [0.23, 4.04, 41.16], [5.61, 5.76, 39.38], [5.07, 8.43, 39.37], [3.33, 4.79, 39.44], [1.2, 7.45, 39.44], [2.0, 5.76, 37.7], [2.52, 3.08, 37.71], [4.26, 6.72, 37.71], [0.28, 4.05, 37.71], [5.64, 5.75, 35.97], [5.04, 8.42, 36.02], [3.37, 4.82, 36.0], [1.14, 7.48, 36.03], [1.97, 5.81, 34.27], [2.57, 3.14, 34.22], [4.22, 6.76, 34.35], [0.29, 4.06, 34.32], [5.62, 5.75, 32.68], [5.06, 8.38, 32.53], [3.44, 4.87, 32.67], [1.15, 7.56, 32.75], [1.9, 6.02, 31.22], [2.62, 3.23, 31.2], [4.19, 6.68, 30.95], [0.39, 4.08, 31.05], [5.62, 0.31, 42.77], [5.06, 2.97, 42.77], [3.49, 10.09, 42.77], [1.04, 2.1, 42.77], [2.0, 0.4, 41.26], [2.53, 8.39, 41.26], [4.29, 1.38, 41.16], [0.23, 9.37, 41.16], [5.61, 0.43, 39.38], [5.07, 3.1, 39.37], [3.33, 10.12, 39.44], [1.2, 2.12, 39.44], [2.0, 0.43, 37.7], [2.52, 8.41, 37.71], [4.26, 1.39, 37.71], [0.28, 9.38, 37.71], [5.63, 0.43, 35.95], [5.04, 3.09, 35.98], [3.36, 10.17, 36.0], [1.17, 2.16, 35.98], [1.95, 0.46, 34.24], [2.57, 8.47, 34.38], [4.2, 1.39, 34.31], [0.28, 9.37, 34.36], [5.57, 0.36, 32.68], [5.06, 3.06, 32.54], [3.36, 10.01, 32.6], [1.06, 2.15, 32.72], [1.86, 0.53, 31.23], [3.0, 8.78, 30.19], [4.2, 1.32, 31.02], [0.44, 9.27, 30.96]], "largest_force_eV_per_A": 0.026}, "notes_on_the_results": {"warnings": ["The slab of SiC carries a field, by which its levels are put 0.68 eV higher at the interface than in its middle. The values are less sure for that.", "Alone, the slab of SiC has states deep in its gap, as a face that isn't fully reconstructed does. Its bare levels, the dipole and the work may therefore be far from a real surface's, and so may the line-up where the crystals hardly bond."]}, "run_times": ["structure search with the learned potential PET-MAD and D3 (208 atoms): 1,032 s on 16 vCPUs (AMD EPYC).", "r²SCAN+rVV10 potentials and edges of a bulk crystal in our DFT code (2 atoms): 6 s on 16 vCPUs (Intel Xeon).", "HSE06 band edges of a bulk crystal in our DFT code (2 atoms): 8 s on 16 vCPUs (Intel Xeon).", "r²SCAN+rVV10 relaxation of a slab in our DFT code, 5 runs (64 to 208 atoms): 212 to 1,554 s each on 16 vCPUs (Intel Xeon).", "r²SCAN+rVV10 single point of a slab in our DFT code, 2 runs (208 atoms): 256 to 342 s each on 60 vCPUs (AMD EPYC, Intel Xeon).", "r²SCAN+rVV10 single point of a slab in our DFT code, 3 runs (64 to 144 atoms): 99 to 283 s each on 16 vCPUs (Intel Xeon)."]}